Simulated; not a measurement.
{"formula": "AlTiVO6", "space_group": "P4_2nm", "property": "band gap", "method": {"name": "HSE06, without phonons or spin–orbit coupling, but for the values that name the coupling", "program": "dft", "known_error": "In our tests on 25 oxides of early transition metals to which it gave 2 to 4 eV, HSE06 missed the measured gap, mostly an edge of absorption, by 0.4 eV on average, and was usually too wide."}, "structure": {"cell": {"a": 4.503, "c": 8.572}, "sites": [["Al", "2a", 0, 0, 0], ["Ti", "2a", 0, 0, 0.3281], ["V", "2a", 0, 0, 0.6637], ["O", "4c", 0.1987, 0.1987, 0.1665], ["O", "4c", 0.1911, 0.1911, 0.8356], ["O", "4c", 0.1971, 0.1971, 0.5141]], "relaxed_in": "r²SCAN", "starting_structure": "a guess, made by putting other elements into a known structure and scaling its cell"}, "values": {"band_gap_eV": 2.4, "gap_type": "direct", "valence_top_at": "Γ", "conduction_bottom_at": "Γ", "least_direct_gap_eV": 2.4, "band_gap_with_spin_orbit_eV": 2.4}, "ground_state": {"method": "r²SCAN", "program": "dft", "energy_above_hull_meV_per_atom": 76, "band_gap_eV": 1.41, "magnetic_order": "none"}, "notes_on_the_results": {"notes": ["Spin–orbit coupling doesn't change the gap in r²SCAN on this structure, and so is taken not to change HSE06's."]}, "run_times": {"this_property": ["HSE06 single point with band energies (18 atoms, 108 k-points, bands at 5 k-points): 40 s on 16 vCPUs (AMD EPYC).", "r²SCAN+SOC single point with band energies (18 atoms, 75 k-points, with a search for the band edges over many further k-points): 26 s on 16 vCPUs (AMD EPYC).", "Together these used 18 vCPU-minutes.", "Of these, the runs added for a study of the band edges with spin–orbit coupling (methods run: r²SCAN+SOC) used 6.9 vCPU-minutes.", "A calculation may also rest on runs that weren't added for it."]}}